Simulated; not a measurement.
{"material": "Fm-3m BaO(100) on I-42d CuGaSe₂(101)", "family": "junctions of semiconductors and insulators", "design": {"substrate": "CuGaSe2", "film": "BaO", "fit": 1}, "method": "One abrupt interface between two stoichiometric slabs in vacuum, at 0 K, with the film strained to the substrate. Indices are on the axes of each space group's standard setting. Each crystal was relaxed beforehand in r²SCAN+rVV10 in VASP. The learned potential PET-MAD ranked its faces and endings, and with D3 chose the arrangement, and but for magnetic metals and some other magnets set the film's thinning and inner displacements and each slab's far face, which DFT holds as they are. r²SCAN+rVV10 in our DFT code (PAW, 480 eV, dipole correction) relaxed up to 6 Å on each side of the interface, and the same atoms of each slab alone, for up to three pairs of endings. The values are those of the pair with the highest work of separation less the cost of its two cuts, which is the potential's less what the bare slabs gain in DFT. Band edges are those of the unstrained bulk crystals in HSE06, plus any spin–orbit shift from r²SCAN in VASP, lined up by the atoms' potentials in each slab's middle, and followed to the interface along any field there.", "check_against_measurements": {"summary": "The valence offsets were compared with published measurements on 103 pairs, whatever face was measured, and the conduction offsets on 40, many of them derived from measured gaps. They were 0.91 and 0.93 eV off (root mean square). Half of the valence offsets were within 0.38 eV, but 19 missed by over 1 eV, and the worst by 3.9 eV. Sorted afterwards, those with a face that is said to be made neutral by a partly filled plane, or with a warning of a field, did no better than predicting no change, and those with a gap of over 6 eV were about 1.2 eV off. The work and the dipole are unchecked. About a fifth of the library was added after this comparison: most of its magnets, ordered alloys and semimetals, every crystal of over 24 atoms, and those with Pr, Nd or a noble gas.", "properties": {"valence offset": {"bar": "missed, with a mean error in a change of 0.92 eV, against a bar of 0.35 and 1.76 for predicting no change", "least_change_taken_as_resolved": "0.95 eV"}, "conduction offset": {"bar": "missed, with a mean error in a change of 0.70 eV, against a bar of 0.35 and 1.42 for predicting no change", "least_change_taken_as_resolved": "0.95 eV"}}}, "known_limit": "Our DFT code often warns that a k-mesh, which is shifted off Γ, lacks the crystal's symmetry. For 107 bulk crystals with that warning, the HSE06 gaps were within 0.1 eV of VASP's. Its effect on the slabs is untested.", "warnings": ["Nothing tests whether the two crystals would react, or whether this interface could be grown. Other faces, endings or oxygen contents can give very different values."], "caution": "Some of these results are doubtful; see the notes after them.", "substrate": {"formula": "CuGaSe2", "space_group": "I-42d", "lattice_lengths_A": [5.594, 5.594, 11.04], "face": "(101)", "cells_in_the_ending": 1, "outer_planes_before_relaxing": "Cu, Se at 0.6 Å, Cu at 1.2 Å, Se at 1.9 Å", "hse06_gap_eV": 1.36, "r2scan_rvv10_gap_without_spin_orbit_coupling_eV": 0.59, "spin_orbit_coupling_included": true, "bare_ionisation_energy_eV": 5.54, "bare_electron_affinity_eV": 4.18}, "film": {"formula": "BaO", "space_group": "Fm-3m", "lattice_lengths_A": [5.516, 5.516, 5.516], "face": "(100)", "cells_in_the_ending": 1, "outer_planes_before_relaxing": "BaO, BaO at 2.8 Å", "note": "The lattice lengths are the unstrained crystal's, and the bare levels the strained film's.", "hse06_gap_eV": 3.23, "r2scan_rvv10_gap_without_spin_orbit_coupling_eV": 2.27, "spin_orbit_coupling_included": true, "bare_ionisation_energy_eV": 3.93, "bare_electron_affinity_eV": 0.7}, "fit": "7 cells of BaO(100) on 3 of CuGaSe₂(101), with [001] along [010], in 103.9 Å² and 218 atoms; the film is strained by +1.4% and −3.8% in the plane and +1.2% along its normal", "values": {"valence_offset_eV": -0.18, "conduction_offset_eV": 1.69, "work_of_separation_J_per_m2": 0.56, "shortest_distance_across_A": 1.85, "interface_dipole_eV": -1.79, "alignment": "straddling (type I), with the lower conduction edge in CuGaSe₂ and the higher valence edge in CuGaSe₂"}, "standard_errors": {}, "definitions": {"valence_offset_eV": "The film's valence edge less the substrate's.", "conduction_offset_eV": "The film's conduction edge less the substrate's.", "work_of_separation_J_per_m2": "The energy to part the interface into two relaxed slabs, with the film still strained.", "shortest_distance_across_A": "The shortest distance between an atom of the substrate and one of the film.", "interface_dipole_eV": "How far joining raises the film's levels against the substrate's, from where a common vacuum level puts them."}, "search": ["the learned potential PET-MAD, with D3's dispersion, relaxed 32 placings of 2 pairs of endings, and has a work of separation of 0.64 J/m² for this one", "CuGaSe₂ ends, before relaxing and in one cell of its face, in Cu, Se at 0.6 Å, Cu at 1.2 Å, Se at 1.9 Å", "BaO ends, before relaxing and in one cell of its face, in BaO, BaO at 2.8 Å"], "other_endings": ["in the same DFT with CuGaSe₂ ending in Se, Ga at 0.6 Å, Se at 1.3 Å, Ga at 1.9 Å, which ranks 0.28 J/m² behind: valence offset +0.78 eV, conduction offset +2.64 eV, dipole −0.94 eV and work of separation 0.28 J/m² (its joined cell's furthest atom, of Ga, moved 0.91 Å; less sure, for charge in r²SCAN's own bands)"], "bonding": "shortest distance across 1.85 Å (O–Cu, the film's atom first); contacts within 1.17 times their covalent radii and 0.7 Å of both atoms' shortest: O–Cu 1.9 per nm² at 1.85–1.90 Å, Ba–Se 5.8 per nm² at 3.22–3.88 Å, Ba–Cu 1.9 per nm² at 3.51–3.97 Å", "structure": {"cell_A": [[5.594, 0.0, 0.0], [-2.797, 18.565, 0.0], [0.0, 0.0, 57.6]], "symbols": "Se Ga Se Ga Se Cu Se Cu Se Ga Se Ga Se Cu Se Cu Se Ga Se Ga Se Cu Se Cu Se Ga Se Ga Se Cu Se Cu Se Ga Se Ga Se Cu Se Cu Se Ga Se Ga Se Cu Se Cu Se Ga Se Ga Se Cu Se Cu Se Ga Se Ga Se Cu Se Cu Se Ga Se Ga Se Cu Se Cu Se Ga Se Ga Se Cu Se Cu Se Ga Se Ga Se Cu Se Cu Se Ga Se Ga Se Cu Se Cu Se Ga Se Ga Se Cu Se Cu Se Ga Se Ga Se Cu Se Cu Se Ga Se Ga Se Cu Se Cu Ba O Ba O Ba O Ba O Ba O Ba O Ba O Ba O Ba O Ba O Ba O Ba O Ba O Ba O Ba O Ba O Ba O Ba O Ba O Ba O Ba O Ba O Ba O Ba O Ba O Ba O Ba O Ba O Ba O Ba O Ba O Ba O Ba O Ba O Ba O Ba O Ba O Ba O Ba O Ba O Ba O Ba O Ba O Ba O Ba O Ba O Ba O Ba O Ba O", "substrate_atoms": 120, "positions_from_the_learned_potential_A": [[-1.38, 17.68, 7.17], [2.4, 13.22, 8.36], [1.31, 15.29, 8.18], [2.79, 17.03, 8.95], [-1.31, 12.8, 9.73], [0.11, 14.71, 10.17], [-1.4, 16.48, 10.87], [-0.03, 18.36, 11.49], [1.39, 14.04, 12.1], [2.8, 15.9, 12.75], [1.38, 17.77, 13.37], [-0.0, 13.44, 13.99], [-1.4, 15.31, 14.64], [-0.0, 17.17, 15.24], [1.42, 12.84, 15.86], [2.8, 14.71, 16.49], [1.4, 16.56, 17.09], [2.8, 18.43, 17.74], [-1.42, 14.11, 18.36], [-0.0, 15.97, 18.98], [-1.4, 17.84, 19.63], [2.8, 13.51, 20.23], [1.42, 15.37, 20.85], [2.8, 17.23, 21.48], [-1.4, 12.9, 22.08], [-0.0, 14.77, 22.73], [-1.42, 16.64, 23.35], [-0.0, 18.5, 23.97], [1.4, 14.18, 24.62], [2.8, 16.04, 25.22], [1.42, 17.9, 25.84], [0.01, 13.54, 26.45], [-1.33, 15.44, 27.01], [0.03, 17.31, 27.69], [1.47, 12.98, 28.26], [2.92, 14.81, 28.89], [1.64, 16.8, 29.49], [-0.28, 12.6, 29.71], [-1.6, 14.13, 30.9], [0.06, 15.46, 30.3], [4.21, 5.31, 7.17], [2.4, 0.84, 8.36], [1.31, 2.91, 8.18], [2.79, 4.66, 8.95], [4.28, 0.42, 9.73], [0.11, 2.34, 10.17], [4.2, 4.11, 10.87], [-0.03, 5.98, 11.49], [1.39, 1.67, 12.1], [2.8, 3.53, 12.75], [1.38, 5.39, 13.37], [-0.0, 1.06, 13.99], [4.2, 2.94, 14.64], [-0.0, 4.79, 15.24], [1.42, 0.47, 15.86], [2.8, 2.33, 16.49], [1.4, 4.18, 17.09], [2.8, 6.06, 17.74], [4.17, 1.73, 18.36], [-0.0, 3.59, 18.98], [4.2, 5.47, 19.63], [2.8, 1.13, 20.23], [1.42, 2.99, 20.85], [2.8, 4.86, 21.48], [4.2, 0.52, 22.08], [-0.0, 2.4, 22.73], [4.17, 4.26, 23.35], [-0.0, 6.12, 23.97], [1.4, 1.81, 24.62], [2.8, 3.66, 25.22], [1.42, 5.52, 25.84], [-0.06, 1.23, 26.45], [4.19, 3.11, 27.08], [0.01, 4.95, 27.77], [1.46, 0.67, 28.23], [2.83, 2.55, 28.98], [1.32, 4.3, 29.79], [5.37, 0.44, 29.76], [3.9, 1.74, 30.91], [0.1, 3.22, 31.58], [1.41, 11.49, 7.17], [-0.39, 7.03, 8.36], [4.11, 9.1, 8.18], [-0.01, 10.85, 8.95], [1.48, 6.61, 9.73], [2.91, 8.52, 10.17], [1.4, 10.29, 10.87], [2.76, 12.17, 11.49], [4.19, 7.85, 12.1], [-0.0, 9.72, 12.75], [-1.42, 11.58, 13.37], [2.8, 7.25, 13.99], [1.4, 9.13, 14.64], [2.8, 10.98, 15.24], [4.22, 6.65, 15.86], [-0.0, 8.52, 16.49], [-1.4, 10.37, 17.09], [-0.0, 12.24, 17.74], [1.38, 7.92, 18.36], [2.8, 9.78, 18.98], [1.4, 11.65, 19.63], [-0.0, 7.32, 20.23], [-1.38, 9.18, 20.85], [-0.0, 11.05, 21.48], [1.4, 6.71, 22.08], [2.8, 8.58, 22.73], [1.38, 10.45, 23.35], [2.8, 12.31, 23.97], [4.2, 7.99, 24.62], [-0.0, 9.85, 25.22], [-1.38, 11.71, 25.84], [2.83, 7.37, 26.51], [1.36, 9.21, 27.07], [2.8, 11.04, 27.68], [4.17, 6.79, 28.42], [0.04, 8.64, 29.04], [-1.42, 10.54, 29.63], [2.38, 6.42, 29.94], [1.33, 8.25, 30.95], [2.82, 10.45, 31.53], [-0.03, 16.31, 50.43], [2.77, 0.39, 50.27], [2.78, 0.4, 47.66], [-0.04, 16.31, 47.73], [-0.03, 16.31, 44.86], [2.77, 0.4, 44.86], [2.77, 0.4, 42.07], [-0.03, 16.31, 42.07], [-0.03, 16.31, 39.28], [2.77, 0.4, 39.28], [2.78, 0.38, 36.47], [-0.06, 16.29, 36.47], [0.02, 0.29, 33.59], [2.53, 0.31, 33.95], [2.77, 3.04, 50.43], [2.77, 5.69, 50.27], [2.78, 5.7, 47.66], [2.75, 3.05, 47.73], [2.77, 3.05, 44.86], [2.77, 5.7, 44.86], [2.77, 5.7, 42.07], [2.77, 3.05, 42.07], [2.77, 3.05, 39.28], [2.77, 5.7, 39.28], [2.8, 5.68, 36.49], [2.79, 3.07, 36.4], [0.03, 5.91, 33.43], [2.81, 5.69, 33.87], [-0.03, 0.39, 50.43], [-0.03, 3.04, 50.27], [-0.02, 3.05, 47.66], [-0.04, 0.4, 47.73], [-0.03, 0.4, 44.86], [-0.03, 3.05, 44.86], [-0.03, 3.05, 42.07], [-0.03, 0.4, 42.07], [-0.03, 0.4, 39.28], [-0.03, 3.05, 39.28], [0.01, 3.07, 36.37], [5.52, 0.44, 36.43], [2.79, 3.09, 33.67], [0.11, 3.18, 33.49], [2.77, 8.35, 50.43], [2.77, 10.99, 50.27], [2.78, 11.0, 47.66], [2.75, 8.35, 47.73], [2.77, 8.35, 44.86], [2.77, 11.0, 44.86], [2.77, 11.0, 42.07], [2.77, 8.35, 42.07], [2.77, 8.35, 39.28], [2.77, 11.0, 39.28], [2.77, 11.0, 36.49], [2.73, 8.39, 36.52], [-0.06, 10.98, 33.43], [2.65, 10.96, 33.31], [-0.03, 5.7, 50.43], [-0.03, 8.34, 50.27], [-0.02, 8.35, 47.66], [-0.04, 5.7, 47.73], [-0.03, 5.7, 44.86], [-0.03, 8.35, 44.86], [-0.03, 8.35, 42.07], [-0.03, 5.7, 42.07], [-0.03, 5.7, 39.28], [-0.03, 8.35, 39.28], [-0.02, 8.34, 36.54], [0.0, 5.67, 36.5], [2.81, 8.26, 33.85], [-0.25, 8.41, 34.04], [2.77, 13.65, 50.43], [2.77, 16.3, 50.27], [2.78, 16.31, 47.66], [2.75, 13.66, 47.73], [2.77, 13.66, 44.86], [2.77, 16.31, 44.86], [2.77, 16.31, 42.07], [2.77, 13.66, 42.07], [2.77, 13.66, 39.28], [2.77, 16.31, 39.28], [2.76, 16.34, 36.49], [2.75, 13.61, 36.49], [-0.04, 16.28, 33.63], [2.6, 16.3, 33.9], [-0.03, 11.0, 50.43], [-0.03, 13.65, 50.27], [-0.02, 13.66, 47.66], [-0.04, 11.0, 47.73], [-0.03, 11.0, 44.86], [-0.03, 13.66, 44.86], [-0.03, 13.66, 42.07], [-0.03, 11.0, 42.07], [-0.03, 11.0, 39.28], [-0.03, 13.66, 39.28], [-0.06, 13.64, 36.5], [-0.03, 11.0, 36.5], [2.67, 13.68, 33.8], [-0.07, 13.54, 33.96]], "relaxed_positions_A": [[-1.38, 17.68, 7.17], [2.4, 13.22, 8.36], [1.31, 15.29, 8.18], [2.79, 17.03, 8.95], [-1.31, 12.8, 9.73], [0.11, 14.71, 10.17], [-1.4, 16.48, 10.87], [-0.03, 18.36, 11.49], [1.39, 14.04, 12.1], [2.8, 15.9, 12.75], [1.38, 17.77, 13.37], [0.0, 13.44, 13.99], [-1.4, 15.31, 14.64], [0.0, 17.17, 15.24], [1.42, 12.84, 15.86], [2.8, 14.71, 16.49], [1.4, 16.56, 17.09], [2.8, 18.43, 17.74], [-1.42, 14.11, 18.36], [0.0, 15.97, 18.98], [-1.4, 17.84, 19.63], [2.8, 13.51, 20.23], [1.42, 15.37, 20.85], [2.8, 17.23, 21.48], [-1.4, 12.9, 22.08], [0.0, 14.77, 22.73], [-1.42, 16.64, 23.35], [0.0, 18.5, 23.97], [1.4, 14.18, 24.62], [2.8, 16.04, 25.22], [1.42, 17.9, 25.84], [0.01, 13.55, 26.44], [-1.34, 15.43, 27.0], [0.02, 17.3, 27.7], [1.47, 12.97, 28.23], [2.92, 14.8, 28.89], [1.59, 16.76, 29.53], [-0.26, 12.63, 29.7], [-1.65, 14.07, 30.91], [0.1, 15.3, 30.34], [4.21, 5.31, 7.17], [2.4, 0.84, 8.36], [1.31, 2.91, 8.18], [2.79, 4.66, 8.95], [4.28, 0.42, 9.73], [0.11, 2.34, 10.17], [4.2, 4.11, 10.87], [-0.03, 5.98, 11.49], [1.39, 1.67, 12.1], [2.8, 3.53, 12.75], [1.38, 5.39, 13.37], [0.0, 1.06, 13.99], [4.2, 2.94, 14.64], [0.0, 4.79, 15.24], [1.42, 0.47, 15.86], [2.8, 2.33, 16.49], [1.4, 4.18, 17.09], [2.8, 6.06, 17.74], [4.17, 1.73, 18.36], [0.0, 3.59, 18.98], [4.2, 5.47, 19.63], [2.8, 1.13, 20.23], [1.42, 2.99, 20.85], [2.8, 4.86, 21.48], [4.2, 0.52, 22.08], [0.0, 2.4, 22.73], [4.17, 4.26, 23.35], [0.0, 6.12, 23.97], [1.4, 1.81, 24.62], [2.8, 3.66, 25.22], [1.42, 5.52, 25.84], [-0.05, 1.23, 26.45], [4.19, 3.11, 27.08], [0.01, 4.94, 27.78], [1.46, 0.66, 28.22], [2.84, 2.54, 29.0], [1.29, 4.28, 29.8], [5.36, 0.39, 29.71], [3.93, 1.72, 30.9], [0.09, 3.19, 31.63], [1.41, 11.49, 7.17], [-0.39, 7.03, 8.36], [4.11, 9.1, 8.18], [-0.01, 10.85, 8.95], [1.48, 6.61, 9.73], [2.91, 8.52, 10.17], [1.4, 10.29, 10.87], [2.76, 12.17, 11.49], [4.19, 7.85, 12.1], [0.0, 9.72, 12.75], [-1.42, 11.58, 13.37], [2.8, 7.25, 13.99], [1.4, 9.13, 14.64], [2.8, 10.98, 15.24], [4.22, 6.65, 15.86], [0.0, 8.52, 16.49], [-1.4, 10.37, 17.09], [0.0, 12.24, 17.74], [1.38, 7.92, 18.36], [2.8, 9.78, 18.98], [1.4, 11.65, 19.63], [0.0, 7.32, 20.23], [-1.38, 9.18, 20.85], [0.0, 11.05, 21.48], [1.4, 6.71, 22.08], [2.8, 8.58, 22.73], [1.38, 10.45, 23.35], [2.8, 12.31, 23.97], [4.2, 7.99, 24.62], [0.0, 9.85, 25.22], [-1.38, 11.71, 25.84], [2.82, 7.38, 26.5], [1.36, 9.21, 27.07], [2.81, 11.02, 27.7], [4.18, 6.79, 28.4], [0.06, 8.64, 29.07], [-1.41, 10.55, 29.65], [2.38, 6.4, 29.89], [1.37, 8.22, 30.94], [2.85, 10.46, 31.57], [-0.06, 16.3, 50.47], [2.73, 0.38, 50.31], [2.74, 0.39, 47.7], [-0.07, 16.3, 47.77], [-0.06, 16.3, 44.9], [2.74, 0.39, 44.9], [2.74, 0.39, 42.11], [-0.06, 16.3, 42.11], [-0.06, 16.3, 39.32], [2.74, 0.39, 39.32], [2.74, 0.38, 36.51], [-0.08, 16.29, 36.46], [-0.04, 0.29, 33.68], [2.58, 0.34, 34.0], [2.74, 3.03, 50.47], [2.73, 5.68, 50.31], [2.74, 5.69, 47.7], [2.72, 3.04, 47.77], [2.74, 3.04, 44.9], [2.74, 5.69, 44.9], [2.74, 5.69, 42.11], [2.74, 3.04, 42.11], [2.74, 3.04, 39.32], [2.74, 5.69, 39.32], [2.78, 5.67, 36.52], [2.79, 3.05, 36.44], [0.0, 5.87, 33.59], [2.85, 5.67, 33.94], [-0.06, 0.38, 50.47], [-0.06, 3.03, 50.31], [-0.05, 3.04, 47.7], [-0.07, 0.39, 47.77], [-0.06, 0.39, 44.9], [-0.06, 3.04, 44.9], [-0.06, 3.04, 42.11], [-0.06, 0.39, 42.11], [-0.06, 0.39, 39.32], [-0.06, 3.04, 39.32], [-0.03, 3.05, 36.43], [5.51, 0.43, 36.4], [2.78, 3.05, 33.69], [0.11, 3.15, 33.53], [2.74, 8.34, 50.47], [2.73, 10.98, 50.31], [2.74, 11.0, 47.7], [2.72, 8.34, 47.77], [2.74, 8.34, 44.9], [2.74, 10.99, 44.9], [2.74, 10.99, 42.11], [2.74, 8.34, 42.11], [2.74, 8.34, 39.32], [2.74, 10.99, 39.32], [2.74, 10.99, 36.51], [2.71, 8.39, 36.56], [-0.07, 10.96, 33.57], [2.68, 10.94, 33.35], [-0.06, 5.69, 50.47], [-0.06, 8.33, 50.31], [-0.05, 8.34, 47.7], [-0.07, 5.69, 47.77], [-0.06, 5.69, 44.9], [-0.06, 8.34, 44.9], [-0.06, 8.34, 42.11], [-0.06, 5.69, 42.11], [-0.06, 5.69, 39.32], [-0.06, 8.34, 39.32], [-0.05, 8.34, 36.59], [0.01, 5.66, 36.39], [2.77, 8.24, 33.89], [-0.28, 8.41, 34.09], [2.74, 13.64, 50.47], [2.73, 16.29, 50.31], [2.74, 16.3, 47.7], [2.72, 13.65, 47.77], [2.74, 13.65, 44.9], [2.74, 16.3, 44.9], [2.74, 16.3, 42.11], [2.74, 13.65, 42.11], [2.74, 13.65, 39.32], [2.74, 16.3, 39.32], [2.72, 16.32, 36.54], [2.72, 13.6, 36.51], [-0.1, 16.29, 33.7], [2.66, 16.29, 33.96], [-0.06, 10.99, 50.47], [-0.06, 13.64, 50.31], [-0.05, 13.65, 47.7], [-0.07, 11.0, 47.77], [-0.06, 10.99, 44.9], [-0.06, 13.65, 44.9], [-0.06, 13.65, 42.11], [-0.06, 10.99, 42.11], [-0.06, 10.99, 39.32], [-0.06, 13.65, 39.32], [-0.09, 13.64, 36.54], [-0.02, 10.99, 36.41], [2.63, 13.69, 33.83], [-0.04, 13.59, 33.99]], "largest_force_eV_per_A": 0.05}, "notes_on_the_results": {"warnings": ["The joined cell has rearranged, moving an atom of Cu in CuGaSe₂ by 1.4 Å, and another search could end elsewhere."]}, "run_times": ["structure search with the learned potential PET-MAD and D3 (218 atoms): 341 s on 16 vCPUs (Intel Xeon).", "r²SCAN+rVV10 potentials and edges of a bulk crystal in our DFT code, 2 runs (2 to 8 atoms): 4 to 7 s each on 16 vCPUs (AMD EPYC).", "HSE06 band edges of a bulk crystal in our DFT code, 2 runs (2 to 8 atoms): 5 to 14 s each on 16 vCPUs (AMD EPYC).", "r²SCAN+rVV10 relaxation of a slab in our DFT code, 2 runs (218 atoms): 1,900 to 2,231 s each on 60 vCPUs (AMD EPYC, Intel Xeon).", "r²SCAN+rVV10 single point of a slab in our DFT code, 2 runs (218 atoms): 433 to 583 s each on 60 vCPUs (AMD EPYC).", "r²SCAN+rVV10 relaxation of a slab in our DFT code, 3 runs (98 to 120 atoms): 146 to 451 s each on 16 vCPUs (AMD EPYC, Intel Xeon).", "r²SCAN+rVV10 single point of a slab in our DFT code, 3 runs (98 to 120 atoms): 124 to 200 s each on 16 vCPUs (AMD EPYC, Intel Xeon)."]}